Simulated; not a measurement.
{"reaction": "Si(CH3)3(N(CH3)2) + Si2H6 → SiH(CH3)3 + CH3N(CH3)SiH2SiH3", "what": "Exchange of ligands in the gas: N(CH3)2 on Si changes places with H on the Si of Si2H6.", "about": "One reaction of two uncharged molecules in the gas. The first is a precursor for atomic layer or chemical vapour deposition, a fragment of one or the product of its earlier exchanges, and the other a co-reactant, etchant, by-product or radical that it may meet. Such reactions run where doses overlap, and are only analogues of those on a surface. The reaction was listed by rule, so the same pair may react faster in another way, and its molecules may never have been made. Each is taken as a monomer, though some, such as BH3 and many of Al's, dimerise. Formulas show which atoms are joined, and no multiple bonds.", "method": {"program": "PySCF 2.15.1, in Gaussian basis sets with density fitting. Elements beyond Kr have scalar-relativistic core potentials, and lighter ones no relativity.", "search": "The learned potential OrbMol-v2 searched each molecule's shapes, conformers and spins. It sought the path from random guesses with the bonds half made, and by drawing the free molecules together, and followed each saddle down on both sides. Isomers of one complex are taken to interconvert freely.", "structures": "The lowest few forms of each molecule and the lowest path's saddles were relaxed in ωB97X-D3(BJ), in def2-TZVP with def2-SVP on C and H. So were that path's intermediates, and the reactants' complex and the deepest one where the potential binds them by over 34 kJ/mol, in one whole spin. That functional also gave the harmonic vibrations (by finite differences), the dipoles, the Mayer bond orders and the Hirshfeld charges, whose free atoms are spherical, spin-restricted Hartree–Fock ones.", "energies": "Single points on those structures in def2-TZVPD, with no counterpoise correction. ωB97M-V is the main method, and each molecule has the spin that is lowest in it. Open shells are unrestricted, and so is a singlet saddle, pair's complex or molecule with a partly filled d shell, where ωB97X-D3(BJ) finds that lower. Those states were tested for stability only in that functional, from which the others start. The d⁰ molecules of Cr, Ru and Os were tested too, unless a doubt says otherwise, but are taken as open shells only where all four functionals prefer that by 8 kJ/mol or more, since exact exchange favours it. Other singlet molecules are restricted and untested. r²SCAN has no exact exchange, and usually puts barriers too low. Spin–orbit coupling is left out, but for the levels of free O, OH and halogen atoms, which are from separate first-order PBE0 runs in our DFT code.", "CCSD(T)": "On restricted Hartree–Fock orbitals with a frozen core, in def2-TZVPP, plus MP2's change on going to def2-QZVPP. It isn't extrapolated to a complete basis. Transition metals' outer s and p shells, and the d shells of Ga to Br and In to I, are correlated in these valence bases with no counterpoise correction, which overbinds their saddles and complexes (by up to 26 kJ/mol, or 39%, in a few tests in MP2).", "thermal_terms": "Ideal gases at 1 bar, of rigid rotors with unscaled harmonic vibrations, each in one conformer. The entropy of modes under about 100 cm⁻¹ is damped by Grimme's formula. All the methods share these terms.", "rates": "Transition-state theory from the free reactants over each saddle, with Eckart's tunnelling. That is in series with their meeting, as hard spheres 5 Å across, and with the products' parting, by detailed balance with such a meeting (or for a single product, with its falling apart at kT/h). They're forward rates, in the limit of high pressure, with any complex in a steady state. An error of 10 kJ/mol changes one eightfold at 300 °C. The shared entropies' error can be tenfold too, and isn't in the spread."}, "known_errors": ["Against measurements on small molecules, ωB97M-V missed three of our five marks. Its reaction enthalpies are off by 7 kJ/mol on average (8%) in 27 cases with no transition metal, which passed, and by 20 (24%) in 14 with one, which missed. Its 16 rates of abstraction are off threefold on average, which passed. Its 12 other rates are off twentyfold, and their changes between like cases by 106%, which missed. The worst are its only two of transition metals: Ti(NMe2)4 with NH3 is ten million times too slow, for no known reason, and Fe(CO)4 with H2, which changes spin, 20,000 times too fast. Its 20 activation energies are off by 7 kJ/mol (42%), which missed. In that order CCSD(T), which lacks that Ti case, is off by 6%, 16%, elevenfold, eightfold and 21%. Four more cases have no calculated rate. Nearly all the rates are of silanes and germanes, and none is of Mo, W, Ru, Rh or Ir, nor of an exchange between centres, a silylation, an addition to an oxo or a transfer of O.", "In 47 random cases with a rate, most of them small, a separate search from other random starts gave one over ten times higher in 1 (2%), by 300,000 times, and over ten times lower in 2.", "DFT refines only the potential's lowest saddle for a stage, unless that fails. "], "molecules": {"Si(CH3)3(N(CH3)2)": {"spin": "singlet", "reacting_bonds": ["Si–N 1.74 Å, order 1.07"], "charges_e": ["Si +0.41"], "dipole_D": 0.31, "symmetry_number": 1}, "Si2H6": {"spin": "singlet", "reacting_bonds": ["Si–H 1.49 Å, order 0.95"], "charges_e": ["Si +0.20"], "dipole_D": 0.0, "symmetry_number": 6}, "SiH(CH3)3": {"spin": "singlet", "reacting_bonds": ["Si–H 1.49 Å, order 0.94"], "charges_e": ["Si +0.36"], "dipole_D": 0.64, "symmetry_number": 3}, "CH3N(CH3)SiH2SiH3": {"spin": "singlet", "reacting_bonds": ["Si–N 1.72 Å, order 1.12"], "charges_e": ["Si +0.26"], "dipole_D": 1.26, "symmetry_number": 1}}, "reaction_enthalpy_at_298_K_kJ_mol": {"ωB97M-V": 16.9, "PW6B95-D3(BJ)": 13.9, "PBE0-D3(BJ)": 14.9, "r²SCAN-D4": 16.4, "CCSD(T)": 17.0, "range": "3.1 kJ/mol, 20% of their mean size", "signs": "agree"}, "of_which_zero_point_kJ_mol": 2.5, "reaction_entropy_at_298_K_J_mol_K": 14.1, "ωB97M-V_reaction_free_energy_at_1_bar_kJ_mol": {"100 °C": 11.7, "200 °C": 10.5, "300 °C": 9.3, "400 °C": 8.2}, "paths": [{"whole_spin": "singlet", "tries": 128, "path": "The lowest found. A lower one may exist.", "stages": [{"saddle_between": "the reactants' complex and the products' complex, by descents on the potential, whose saddle is like this one", "imaginary_mode_cm-1": "168i", "enthalpy_over_the_free_reactants_at_298_K_kJ_mol": {"ωB97M-V": 118.7, "PW6B95-D3(BJ)": 112.1, "PBE0-D3(BJ)": 108.1, "r²SCAN-D4": 113.2, "range": "10.6 kJ/mol, 9% of their mean size", "signs": "agree"}, "of_which_zero_point_kJ_mol": 10.9, "entropy_at_298_K_J_mol_K": -192.7, "parting": ["Si–N 2.05 Å, order 0.55", "Si–H 1.87 Å, order 0.26"], "forming": ["Si–H 1.65 Å, order 0.59", "Si–N 1.84 Å, order 0.81"], "other_bonds_between_the_two": ["Si–Si 2.90 Å, order 0.13"], "charge_on_the_first_reactants_atoms_e": 0.1, "structure_Å": "C 0.00 0.00 0.00; H 0.39 0.79 0.67; H 0.64 -0.05 -0.89; H 0.05 -0.97 0.53; N -1.39 0.32 -0.39; C -1.86 -0.64 -1.40; H -1.86 -1.67 -1.00; H -2.89 -0.38 -1.70; H -1.22 -0.61 -2.29; Si -1.47 2.32 -0.79; C -3.22 2.68 -1.38; H -3.17 3.37 -2.24; H -3.74 1.77 -1.71; H -3.83 3.14 -0.59; C -0.57 3.88 -0.18; H 0.37 3.59 0.33; H -0.30 4.56 -1.00; H -1.18 4.42 0.56; C -0.48 2.07 -2.40; H -0.88 1.31 -3.08; H -0.51 3.03 -2.94; H 0.59 1.84 -2.23; Si -2.43 0.36 1.12; H -2.61 -1.14 1.22; H -1.85 2.11 0.81; H -3.79 0.86 0.82; Si -1.56 1.02 3.17; H -2.22 2.29 3.58; H -0.10 1.29 3.04; H -1.74 0.02 4.27"}]}], "rates": {"°C": [100, 200, 300, 400], "log10_rate_constant_cm3_per_molecule_and_s": {"ωB97M-V": [-33.1, -29.5, -27.0, -25.3], "PW6B95-D3(BJ)": [-32.2, -28.7, -26.4, -24.8], "PBE0-D3(BJ)": [-31.6, -28.3, -26.1, -24.5], "r²SCAN-D4": [-32.3, -28.8, -26.5, -24.9], "range": [1.5, 1.2, 0.9, 0.8]}, "ωB97M-V_log10_chance_per_collision": [-23.7, -20.0, -17.7, -16.0], "ωB97M-V_limited_at_300_°C_by": "a saddle", "ωB97M-V_tunnelling_factor_at_the_highest_saddle": [1.0, 1.0, 1.0, 1.0]}, "run_times": ["search over shapes, conformers and spins, with the learned potential OrbMol-v2, 4 runs (8 to 22 atoms): 16 to 74 s each on 4 vCPUs (AMD EPYC, Intel Xeon).", "ωB97X-D3(BJ) relaxations and vibrations, and single points in four functionals, in PySCF, 2 runs (16 to 22 atoms): 372 to 660 s each on 8 vCPUs (AMD EPYC).", "ωB97X-D3(BJ) relaxations and vibrations, and single points in four functionals, in PySCF, 2 runs (8 to 14 atoms): 60 to 213 s each on 4 vCPUs (AMD EPYC).", "search for a reaction's path, with the learned potential OrbMol-v2, 2 runs (30 atoms): 1,005 to 1,017 s each on 16 vCPUs (AMD EPYC).", "ωB97X-D3(BJ) saddle search and vibrations, and single points in four functionals, in PySCF (30 atoms): 2,153 s on 16 vCPUs (AMD EPYC).", "CCSD(T) in a triple-zeta basis, and MP2 in that and a quadruple-zeta one, in PySCF (22 atoms): 2,165 s on 32 vCPUs (AMD EPYC).", "CCSD(T) in a triple-zeta basis, and MP2 in that and a quadruple-zeta one, in PySCF (8 atoms): 59 s on 4 vCPUs (AMD EPYC).", "CCSD(T) in a triple-zeta basis, and MP2 in that and a quadruple-zeta one, in PySCF (14 atoms): 525 s on 8 vCPUs (Intel Xeon).", "CCSD(T) in a triple-zeta basis, and MP2 in that and a quadruple-zeta one, in PySCF (16 atoms): 1,023 s on 16 vCPUs (AMD EPYC)."]}